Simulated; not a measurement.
{"series": "The ideal strength of wurtzite GaN in shear on (1 0 -1 0) along [-1 2 -1 0], by its share of Al on Ga sites", "what_changes": "the guest's share, in an ordered cell", "about": "These values are gathered from the members' own records, and the series may have further members that aren't given here. A pair of members is compared in the methods that have both. The methods disagree on it if two put it in opposite orders, each by more than any stated margin, and it's otherwise too close to tell if one is within that margin. Signs are counted likewise. A percentage is null where the mean size is within the margin. Agreement between methods doesn't show that they're right.", "quantities": [{"quantity": "the peak stress, in GPa", "methods_and_checks": ["The ideal strength is the first peak of the true stress against the engineering strain, along a path that keeps the cell's periodicity and the symmetry that the load leaves. It is an upper bound for a crystal with no defects, and real ones usually fail far below it. But where a guest's first peak comes at under 65% of the strain of the pure host's, its path is followed on, and a clearly higher peak is given in its place, unless the cell keeps a strain of over 5% along the load, or a change in energy of over 0.2 eV, once it's unloaded from there. Each functional followed its own path in VASP 6.6.1 (a patched build), but any value of HSE06's is an estimate from a single point. Earlier instabilities were tested only in the pure host. Values of this sort haven't been checked against measurements."], "members": [{"member": "1 of 8 Ga sites", "r2SCAN": 20.8, "PBEsol": 19.0, "RPBE": 18.7, "HSE06": 21.0}, {"member": "1 of 6 Ga sites", "r2SCAN": 20.9, "PBEsol": 18.9, "RPBE": 18.8, "HSE06": 21.0}, {"member": "1 of 4 Ga sites", "r2SCAN": 20.7, "PBEsol": 18.8, "RPBE": 18.7, "HSE06": 20.7}, {"member": "1 of 2 Ga sites", "r2SCAN": 20.6, "PBEsol": 18.3, "RPBE": 18.7, "HSE06": 20.4}], "agreement": {"margin": 0.2, "all methods": {"on_each_member's_sign": {"agree": 4, "disagree": 0}, "on_each_pair's_order": {"agree": 0, "disagree": 0, "too_close_to_tell": 6}}, "PBEsol against r2SCAN": {"on_each_member's_sign": {"agree": 4, "disagree": 0}, "on_each_pair's_order": {"agree": 1, "disagree": 0, "too_close_to_tell": 5}, "mean_difference": -2.0, "mean_absolute_difference_as_percent_of_the_mean_size": 9.6, "mean_absolute_difference_in_changes_between_members_as_percent_of_their_mean_size": null}, "RPBE against r2SCAN": {"on_each_member's_sign": {"agree": 4, "disagree": 0}, "on_each_pair's_order": {"agree": 0, "disagree": 0, "too_close_to_tell": 6}, "mean_difference": -2.03, "mean_absolute_difference_as_percent_of_the_mean_size": 9.8, "mean_absolute_difference_in_changes_between_members_as_percent_of_their_mean_size": null}, "HSE06 against r2SCAN": {"on_each_member's_sign": {"agree": 4, "disagree": 0}, "on_each_pair's_order": {"agree": 1, "disagree": 0, "too_close_to_tell": 5}, "mean_difference": 0.025, "mean_absolute_difference_as_percent_of_the_mean_size": 0.6, "mean_absolute_difference_in_changes_between_members_as_percent_of_their_mean_size": null}}}, {"quantity": "the peak stress's change from the pure host's, in per cent", "methods_and_checks": ["The ideal strength is the first peak of the true stress against the engineering strain, along a path that keeps the cell's periodicity and the symmetry that the load leaves. It is an upper bound for a crystal with no defects, and real ones usually fail far below it. But where a guest's first peak comes at under 65% of the strain of the pure host's, its path is followed on, and a clearly higher peak is given in its place, unless the cell keeps a strain of over 5% along the load, or a change in energy of over 0.2 eV, once it's unloaded from there. Each functional followed its own path in VASP 6.6.1 (a patched build), but any value of HSE06's is an estimate from a single point. Earlier instabilities were tested only in the pure host. Values of this sort haven't been checked against measurements."], "members": [{"member": "1 of 8 Ga sites", "r2SCAN": 0.3, "PBEsol": -0.8, "RPBE": 0.8}, {"member": "1 of 6 Ga sites", "r2SCAN": 0.9, "PBEsol": -1.2, "RPBE": 1.1}, {"member": "1 of 4 Ga sites", "r2SCAN": 0.0, "PBEsol": -2.0, "RPBE": 0.8}, {"member": "1 of 2 Ga sites", "r2SCAN": -0.4, "PBEsol": -4.6, "RPBE": 0.6}], "agreement": {"margin": 2.0, "all methods": {"on_each_member's_sign": {"agree": 0, "disagree": 0, "too_close_to_tell": 4}, "on_each_pair's_order": {"agree": 0, "disagree": 0, "too_close_to_tell": 6}}, "PBEsol against r2SCAN": {"on_each_member's_sign": {"agree": 0, "disagree": 0, "too_close_to_tell": 4}, "on_each_pair's_order": {"agree": 0, "disagree": 0, "too_close_to_tell": 6}, "mean_difference": -2.35, "mean_absolute_difference_as_percent_of_the_mean_size": null, "mean_absolute_difference_in_changes_between_members_as_percent_of_their_mean_size": null}, "RPBE against r2SCAN": {"on_each_member's_sign": {"agree": 0, "disagree": 0, "too_close_to_tell": 4}, "on_each_pair's_order": {"agree": 0, "disagree": 0, "too_close_to_tell": 6}, "mean_difference": 0.625, "mean_absolute_difference_as_percent_of_the_mean_size": null, "mean_absolute_difference_in_changes_between_members_as_percent_of_their_mean_size": null}}}]}